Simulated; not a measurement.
{"series": "Wet etching by OH⁻, with 4 further water molecules: Si(OH)₃ bound to a bridging C", "what_changes": "the group that leaves", "about": "These values are gathered from the members' own records, and the series may have further members that aren't given here. A pair of members is compared in the methods that have both. The methods disagree on it if two put it in opposite orders, each by more than any stated margin, and it's otherwise too close to tell if one is within that margin. Signs are counted likewise. A percentage is null where the mean size is within the margin. Agreement between methods doesn't show that they're right.", "quantities": [{"quantity": "the free-energy barrier at 25 °C, in kJ/mol, as the largest rise from the separate reactants, their complex or an intermediate", "methods_and_checks": ["Each cluster is a free molecule, whose name gives the bond that breaks after a dash, or as atoms 1 and 2 of its SMILES, and one step's rate isn't a film's etch rate. The functionals' values are def2-TZVPD single points by PySCF 2.15.1, in SMD water unless another continuum is named, on B3LYP-D4's structures, which a learned potential proposed, and with B3LYP-D4's vibrations. Any CCSD(T) is Psi4 1.11's DLPNO, with MP2's correction to the basis limit and ωB97M-V's solvation. The separate reactants are the cluster alone, and the etchant with its waters, each at 1 mol/L but for water, which is pure. Every method's barrier is along the path whose top is the lowest found by ωB97M-V, though it may start from a minimum beside that path, and every method's highest free energy is on that same path, which needn't be the lowest by the other methods. These calculations missed their check against measurements. ωB97M-V's barriers are 13 kJ/mol (17%) off on average for molecules in water, and order 49 of 53 clearly different pairs rightly, but its differences are about as far off as the measured ones are large. Against films' etch rates it's 27 kJ/mol (30%) off for Si, Ge and their compounds, and 44 (54%) too low for metals' oxides. It orders only 24 of 35 clear pairs of films rightly, and wrongly makes nitride faster than silica in dilute HF, and Ge slower than Si in H₂O₂.", "Water's own path also runs in such a bath, so a barrier above water's doesn't mean that this etchant slows the step."], "members": [{"member": "Si(OH)₃–CH₃", "note": "Associative. Its record lists a doubt.", "ωB97M-V": 133.6, "PBE0-D3(BJ)": 137.9, "r²SCAN-D4": 137.8, "LC-ωPBE-D3(BJ)": 148.5, "CCSD(T)": 135.9, "ωB97M-V in C-PCM": 128.0}, {"member": "Si(OH)₃–CH₂SiH₃", "note": "Associative. Its record lists a doubt.", "ωB97M-V": 104.5, "PBE0-D3(BJ)": 108.1, "r²SCAN-D4": 107.0, "LC-ωPBE-D3(BJ)": 118.3, "ωB97M-V in C-PCM": 100.9}], "agreement": {"margin": 4.0, "all methods": {"on_each_member's_sign": {"agree": 2, "disagree": 0}, "on_each_pair's_order": {"agree": 1, "disagree": 0}}, "PBE0-D3(BJ) against ωB97M-V": {"on_each_member's_sign": {"agree": 2, "disagree": 0}, "on_each_pair's_order": {"agree": 1, "disagree": 0}, "mean_difference": 3.95, "mean_absolute_difference_as_percent_of_the_mean_size": 3.3, "mean_absolute_difference_in_changes_between_members_as_percent_of_their_mean_size": 2.4}, "r²SCAN-D4 against ωB97M-V": {"on_each_member's_sign": {"agree": 2, "disagree": 0}, "on_each_pair's_order": {"agree": 1, "disagree": 0}, "mean_difference": 3.35, "mean_absolute_difference_as_percent_of_the_mean_size": 2.8, "mean_absolute_difference_in_changes_between_members_as_percent_of_their_mean_size": 5.8}, "LC-ωPBE-D3(BJ) against ωB97M-V": {"on_each_member's_sign": {"agree": 2, "disagree": 0}, "on_each_pair's_order": {"agree": 1, "disagree": 0}, "mean_difference": 14.4, "mean_absolute_difference_as_percent_of_the_mean_size": 12.1, "mean_absolute_difference_in_changes_between_members_as_percent_of_their_mean_size": 3.8}, "ωB97M-V in C-PCM against ωB97M-V": {"on_each_member's_sign": {"agree": 2, "disagree": 0}, "on_each_pair's_order": {"agree": 1, "disagree": 0}, "mean_difference": -4.6, "mean_absolute_difference_as_percent_of_the_mean_size": 3.9, "mean_absolute_difference_in_changes_between_members_as_percent_of_their_mean_size": 6.9}}}, {"quantity": "the path's highest free energy above the separate reactants at 25 °C, in kJ/mol", "methods_and_checks": ["Each cluster is a free molecule, whose name gives the bond that breaks after a dash, or as atoms 1 and 2 of its SMILES, and one step's rate isn't a film's etch rate. The functionals' values are def2-TZVPD single points by PySCF 2.15.1, in SMD water unless another continuum is named, on B3LYP-D4's structures, which a learned potential proposed, and with B3LYP-D4's vibrations. Any CCSD(T) is Psi4 1.11's DLPNO, with MP2's correction to the basis limit and ωB97M-V's solvation. The separate reactants are the cluster alone, and the etchant with its waters, each at 1 mol/L but for water, which is pure. Every method's barrier is along the path whose top is the lowest found by ωB97M-V, though it may start from a minimum beside that path, and every method's highest free energy is on that same path, which needn't be the lowest by the other methods. These calculations missed their check against measurements. ωB97M-V's barriers are 13 kJ/mol (17%) off on average for molecules in water, and order 49 of 53 clearly different pairs rightly, but its differences are about as far off as the measured ones are large. Against films' etch rates it's 27 kJ/mol (30%) off for Si, Ge and their compounds, and 44 (54%) too low for metals' oxides. It orders only 24 of 35 clear pairs of films rightly, and wrongly makes nitride faster than silica in dilute HF, and Ge slower than Si in H₂O₂.", "Water's own path also runs in such a bath, so a barrier above water's doesn't mean that this etchant slows the step."], "members": [{"member": "Si(OH)₃–CH₃", "ωB97M-V": 130.0, "PBE0-D3(BJ)": 131.3, "r²SCAN-D4": 129.0, "LC-ωPBE-D3(BJ)": 148.5, "CCSD(T)": 134.1, "ωB97M-V in C-PCM": 117.5}, {"member": "Si(OH)₃–CH₂SiH₃", "ωB97M-V": 96.7, "PBE0-D3(BJ)": 97.2, "r²SCAN-D4": 93.5, "LC-ωPBE-D3(BJ)": 115.7, "ωB97M-V in C-PCM": 86.5}], "agreement": {"margin": 4.0, "all methods": {"on_each_member's_sign": {"agree": 2, "disagree": 0}, "on_each_pair's_order": {"agree": 1, "disagree": 0}}, "PBE0-D3(BJ) against ωB97M-V": {"on_each_member's_sign": {"agree": 2, "disagree": 0}, "on_each_pair's_order": {"agree": 1, "disagree": 0}, "mean_difference": 0.9, "mean_absolute_difference_as_percent_of_the_mean_size": 0.8, "mean_absolute_difference_in_changes_between_members_as_percent_of_their_mean_size": 2.4}, "r²SCAN-D4 against ωB97M-V": {"on_each_member's_sign": {"agree": 2, "disagree": 0}, "on_each_pair's_order": {"agree": 1, "disagree": 0}, "mean_difference": -2.1, "mean_absolute_difference_as_percent_of_the_mean_size": 1.9, "mean_absolute_difference_in_changes_between_members_as_percent_of_their_mean_size": 6.6}, "LC-ωPBE-D3(BJ) against ωB97M-V": {"on_each_member's_sign": {"agree": 2, "disagree": 0}, "on_each_pair's_order": {"agree": 1, "disagree": 0}, "mean_difference": 18.8, "mean_absolute_difference_as_percent_of_the_mean_size": 16.5, "mean_absolute_difference_in_changes_between_members_as_percent_of_their_mean_size": 1.5}, "ωB97M-V in C-PCM against ωB97M-V": {"on_each_member's_sign": {"agree": 2, "disagree": 0}, "on_each_pair's_order": {"agree": 1, "disagree": 0}, "mean_difference": -11.4, "mean_absolute_difference_as_percent_of_the_mean_size": 10.0, "mean_absolute_difference_in_changes_between_members_as_percent_of_their_mean_size": 6.9}}}]}